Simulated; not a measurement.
{"film": "amorphous In–Sn–Zn oxide (In:Sn:Zn = 3:1:2)", "defect": "an oxygen vacancy", "series": "Oxygen vacancies in amorphous In–Sn–Zn oxide (In:Sn:Zn = 3:1:2), from site to site", "method": "Plane-wave PAW DFT in our DFT code, at the one k-point (¼, ¼, ¼) and at the film's own fixed lattice. r²SCAN found the structures, with the middle of a smooth cutoff at 330 eV in the searches and then at 540 eV. HSE06, DD-PBE0 and HISS are single points at those structures, at 510 eV. DD-PBE0 has 1/ε∞ = 0.251 of exact exchange, by the film's calculated ε∞, and HISS is a double range-separated hybrid. An even number of electrons was relaxed without spin, and then tested for a lower magnetic state in r²SCAN, but in the hybrids only at saddles with a narrow gap. \"HSE06, relaxed\" is no single point, but has each structure converged again in HSE06. At each charge DFT relaxed starting structures about the site, and for a full shell that stayed there a learned potential proposed more. The lowest form at the site was taken, which needn't be the lowest in the cell. Where hops were searched, it then settled, step by step, into any lower minimum that it reaches with its electrons kept, either over less than 0.2 eV or, if that minimum is no hop away, by a way no higher than its lowest hop. Values are for the settled form unless they say otherwise. A vacancy lies at that O site of the perfect film which is left over when all O are matched to those by the least movement, so it can move while trapped electrons stay on some of the same metals. An ionised one often settles at another site, and its main level then includes that move. Annealing, which wasn't done, would let an ionised one find lower sites and the glass close up further about it, and so raise its levels. Where no other start held two electrons, some moved metals or an O by 1 to 3 Å to make room for them, and how fast such a form arises is unknown. A hop moves an O or H by over 1.5 Å to another site, or changes what an H is bonded to. It keeps any trapped electrons at every minimum and saddle on its way, and in r²SCAN has a barrier back of at least 0.15 eV. Its barrier is r²SCAN's highest saddle over the start, with no zero-point energy or correction for images. Where it has several, those within 0.1 eV of that one were tested too, and some lower ones, as where its prefactor is large. Its rate adds the waiting time over any of them that lengthens the wait by a quarter or more in some method. An untested one may still be the slowest. A rate is along that one way, and counts no time in any minimum but the start. A hop's end may fall further. A single hop may be undone, so these aren't the activation energies of diffusion. Climbing-image nudged elastic bands (NEBs) ran towards the likeliest neighbouring minima. A saddle was sought at each hump, and any that converged was relaxed down both sides, until saddles, or NEBs with no hump, joined the two ends, or a few rounds had run. The lowest hops found are given, with each sort of end in turn. Rates are from harmonic transition-state theory with quantum modes and no thermal expansion, times Skodje and Truhlar's tunnelling factor for a parabolic barrier. A prefactor is one saddle's rate divided by exp(−barrier/kT), so it includes the zero-point energy, which the barrier leaves out. Every method's rate has r²SCAN's prefactor, in which any other mode within 15 cm⁻¹ of zero counts as 15. The modes are the whole cell's, at the lower cutoff. Structures and charges are r²SCAN's. A metal counts as bonded to O and to H within 2.65 and 2.45 Å for In, 2.6 and 2.35 Å for Sn and 2.5 and 2.25 Å for Zn. A bond to O is broken or made if it passes that by 0.15 Å on both sides. Coordinates are in Å from the O, the vacant site, the H or the middle of two H.", "film's_making": "The film is modelled by 6 cubic and periodic cells of 145 atoms, with no surface and no hydrogen of their own. They're fully oxidised (In at +3, Sn at +4, Zn at +2), so no cation dopes them, and they have no carriers. A learned potential cooled each from a melt, at 30 K/ps from 1,900 to 700 K, at no pressure. Its cations began mixed at random, and cells so small can't show whether they would separate. r²SCAN relaxed the cells to zero pressure, though a cube keeps a shear stress, mostly of 1 to 2 GPa, and aged them: it put a vacancy (neutral, and +2) or a proton at each O, or a hydride beside each metal atom, relaxed, undid that and relaxed again, and kept forms that were over 0.04 eV lower with no O–O or metal–metal bond. A wider search can still find lower ones. A sputtered or ALD film isn't made so, and its structure may differ.", "known_errors": "A random sample of defects was repeated, across some tens of amorphous oxides of In or Sn with various other cations. At the same structures, 55 r²SCAN barriers differed in VASP by 0.04 eV (root mean square; 5% of their mean). Against the RPA at the same structures, 227 barriers differed by 14% of their mean in r²SCAN, 8% in HSE06, 7% in DD-PBE0 and 18% in HISS (root mean squares). On average r²SCAN's were 7% lower, and HISS's 7% higher. The following tests are of the same methods in amorphous In–Ga–Zn oxides, and not in this film. At 34 sites r²SCAN's search was repeated with twice the effort and another seed. Of their 50 lowest barriers, 37 stayed within 0.05 eV. The rest moved by a median of 24%, and three several-fold, mostly as the defect began in another form. At the full cutoff and with opposite finite differences, 12 hops' r²SCAN prefactors moved by 0.08 of a decade (root mean square; 20%), but the harmonic approximation itself wasn't tested. Converged again in cells eight times as large, in r²SCAN at the lower cutoff, 61 barriers moved by 0.10 eV (root mean square; 12% of their mean), and most where the defect rearranges the film widely. Nine more had saddles whose filled level lay over r²SCAN's conduction edge or within 0.3 eV of it, and at least four of those ionised. Even with their electrons kept at the defect, the nine fell by 25% on average (17% in HSE06 at those structures), and two by over 75%. ", "lab_check": "Nothing that this method gives for defects in this film has been checked against measurements. Against six measured amorphous oxides with Sn or Mg, HSE06's gaps were on average 31% too narrow, and HISS's and DD-PBE0's 12 and 15% off (root mean squares). What follows is of the same method in oxides of In, Ga and Zn alone. We found no measured barrier or rate that is known to be this defect's, so these values are unchecked. Models of films' anneals and transistors' drift that were built on like calculations have missed their tests against measurements.", "cell": {"atoms": "In30 Sn10 Zn20 O85", "side_Å": 12.25, "film's_density_g/cm³": 6.55}, "site": "cell 4, site 62 (In3Sn), an O that was chosen at random, apart from its cell's others", "charges": [{"charge": "+2", "start": {"vacant_O_site_in_the_perfect_film,_which_isn't_the_chosen_one": {"its_metals_(and_how_many_O_each_has)": "Sn at 2.04 Å (6 O), In at 2.13 Å (6 O), Zn at 2.14 Å (5 O), In at 2.50 Å (6 O)", "Bader_charge_e": -1.29, "electron's_potential_energy_over_the_mean_at_O_eV": 0.46}}, "search": "17 relaxations at neighbouring places, 28 NEBs and 29 saddles", "hops": [{"hop": "the vacancy moves", "saddles_on_the_way": 1, "film's_change": {"furthest_move": "O by 1.82 Å", "move_over_0.5_Å": "3 O", "bonds_broken": "1 In–O", "bonds_made": "2 In–O and 1 Zn–O"}, "saddle": {"its_unstable_mode_moves_most": "O", "moving_O's_metals": "Zn at 1.92 Å (4 O), Sn at 1.93 Å (5 O), In at 2.64 Å (6 O)", "atoms_within_3.5_Å_of_the_moving_O_xyz": "O 0.00 0.00 0.00; Zn 1.69 -0.86 -0.28; Sn -0.79 -0.54 1.67; O -0.61 1.98 -1.51; O 2.03 0.66 -1.50; In 1.19 2.31 -0.45; O -1.39 1.78 1.52; O 0.86 -1.48 2.33; O -2.00 -1.94 0.77; In -2.08 -1.66 -1.47; In -2.37 1.86 -0.41; O 1.40 -2.77 -0.11; In 0.62 0.46 -3.06; O -1.13 -0.68 -3.08", "imaginary_wavenumber_cm⁻¹": 117}, "end": {"metals_about_the_emptied_site": "In2SnZn"}, "end_over_the_start_eV": {"r²SCAN": -0.26, "HSE06": -0.21, "DD-PBE0": -0.21, "HISS": -0.12, "HSE06, relaxed": -0.21}, "barrier_eV": {"r²SCAN": 0.21, "HSE06": 0.26, "DD-PBE0": 0.26, "HISS": 0.35, "HSE06, relaxed": 0.24}, "barrier's_range_across_methods": {"eV": 0.14, "percent_of_their_mean": 53}, "zero-point_change_eV": -0.03, "rates": {"100 °C": {"prefactor_THz": 44.0, "log10_of_the_rate_per_second": {"r²SCAN": 10.8, "HSE06": 10.1, "DD-PBE0": 10.1, "HISS": 8.9, "HSE06, relaxed": 10.4}, "range_in_decades": 1.9}, "250 °C": {"prefactor_THz": 41.0, "log10_of_the_rate_per_second": {"r²SCAN": 11.6, "HSE06": 11.1, "DD-PBE0": 11.1, "HISS": 10.2, "HSE06, relaxed": 11.3}, "range_in_decades": 1.3}, "400 °C": {"prefactor_THz": 40.0, "log10_of_the_rate_per_second": {"r²SCAN": 12.0, "HSE06": 11.7, "DD-PBE0": 11.7, "HISS": 11.0, "HSE06, relaxed": 11.8}, "range_in_decades": 1.0}}}, {"hop": "the vacancy moves", "saddles_on_the_way": 4, "at_the_highest": "a rearrangement on the way", "film's_change": {"furthest_move": "O by 2.42 Å", "move_over_0.5_Å": "6 O, 1 Zn and 3 In", "bonds_broken": "2 In–O, 1 Sn–O and 3 Zn–O", "bonds_made": "6 In–O, 1 Sn–O and 2 Zn–O"}, "saddle": {"its_unstable_mode_moves_most": "O", "moving_O's_metals": "In at 2.09 Å (5 O), Zn at 2.14 Å (5 O), In at 2.17 Å (6 O)", "atoms_within_3.5_Å_of_the_moving_O_xyz": "O 0.00 0.00 0.00; In -1.76 -1.10 -0.22; Zn 1.95 -0.12 0.87; In 0.88 1.21 -1.57; Sn -0.37 0.24 2.65; O -0.21 2.69 -0.23; O -1.66 -1.20 1.97; O 2.44 1.49 -0.18; O 1.74 -2.06 1.12; O -0.53 -2.69 -1.01; O 1.37 1.14 2.32; O -2.85 0.75 -0.52; O 1.23 -0.43 -2.91; In -2.14 2.54 0.49; O -1.24 2.16 2.40; In 1.50 2.96 1.03", "imaginary_wavenumber_cm⁻¹": 76}, "end": {"metals_about_the_emptied_site": "In3"}, "end_over_the_start_eV": {"r²SCAN": 0.73, "HSE06": 0.79, "DD-PBE0": 0.79, "HISS": 0.87, "HSE06, relaxed": 0.79}, "barrier_eV": {"r²SCAN": 0.91, "HSE06": 0.95, "DD-PBE0": 0.95, "HISS": 1.04, "HSE06, relaxed": 0.95}, "barrier's_range_across_methods": {"eV": 0.13, "percent_of_their_mean": 14}, "zero-point_change_eV": 0.0, "rates": {"100 °C": {"prefactor_THz": 2.2, "log10_of_the_rate_per_second": {"r²SCAN": 0.1, "HSE06": -0.5, "DD-PBE0": -0.5, "HISS": -1.7, "HSE06, relaxed": -0.5}, "range_in_decades": 1.8}, "250 °C": {"prefactor_THz": 2.2, "log10_of_the_rate_per_second": {"r²SCAN": 3.6, "HSE06": 3.2, "DD-PBE0": 3.2, "HISS": 2.3, "HSE06, relaxed": 3.2}, "range_in_decades": 1.3}, "400 °C": {"prefactor_THz": 2.2, "log10_of_the_rate_per_second": {"r²SCAN": 5.6, "HSE06": 5.2, "DD-PBE0": 5.2, "HISS": 4.6, "HSE06, relaxed": 5.2}, "range_in_decades": 1.0}}}, {"hop": "the vacancy moves", "saddles_on_the_way": 2, "film's_change": {"furthest_move": "O by 1.88 Å", "move_over_0.5_Å": "5 O, 2 Zn and 2 In", "bonds_broken": "1 In–O, 1 Sn–O and 5 Zn–O", "bonds_made": "4 In–O, 1 Sn–O and 3 Zn–O"}, "saddle": {"its_unstable_mode_moves_most": "O", "moving_O's_metals": "Zn at 1.88 Å (4 O), Zn at 1.95 Å (5 O), Zn at 2.16 Å (5 O), Sn at 2.59 Å (6 O)", "atoms_within_3.5_Å_of_the_moving_O_xyz": "O 0.00 0.00 0.00; Zn 1.09 1.49 -0.38; Zn -0.46 -1.68 -0.87; Zn 0.79 -0.98 1.75; Sn -1.39 1.68 1.40; O -0.55 -2.40 1.18; O -0.13 0.61 2.66; O -2.75 0.44 0.50; O 0.22 2.72 0.88; O 1.07 -1.45 -2.32; Sn 2.53 -1.16 -1.00; O 2.66 -0.87 1.01; O -1.73 -1.08 -2.39; O 2.90 0.90 -1.00; In -2.52 -1.62 1.17; In -2.96 0.52 -1.71", "imaginary_wavenumber_cm⁻¹": 128}, "end": {"metals_about_the_emptied_site": "SnZn3"}, "end_over_the_start_eV": {"r²SCAN": 0.46, "HSE06": 0.58, "DD-PBE0": 0.57, "HISS": 0.63, "HSE06, relaxed": 0.57}, "barrier_eV": {"r²SCAN": 0.96, "HSE06": 1.07, "DD-PBE0": 1.07, "HISS": 1.2, "HSE06, relaxed": 1.07}, "barrier's_range_across_methods": {"eV": 0.25, "percent_of_their_mean": 23}, "zero-point_change_eV": 0.01, "rates": {"100 °C": {"prefactor_THz": 0.96, "log10_of_the_rate_per_second": {"r²SCAN": -1.0, "HSE06": -2.5, "DD-PBE0": -2.5, "HISS": -4.3, "HSE06, relaxed": -2.4}, "range_in_decades": 3.3}, "250 °C": {"prefactor_THz": 0.95, "log10_of_the_rate_per_second": {"r²SCAN": 2.8, "HSE06": 1.7, "DD-PBE0": 1.7, "HISS": 0.4, "HSE06, relaxed": 1.7}, "range_in_decades": 2.4}, "400 °C": {"prefactor_THz": 0.95, "log10_of_the_rate_per_second": {"r²SCAN": 4.8, "HSE06": 4.0, "DD-PBE0": 4.0, "HISS": 3.0, "HSE06, relaxed": 4.0}, "range_in_decades": 1.8}}}]}, {"charge": "0", "start": {"vacant_O_site_in_the_perfect_film": {"its_metals_(and_how_many_O_each_has)": "In at 2.09 Å (5 O), Sn at 2.09 Å (6 O), In at 2.15 Å (6 O), In at 2.23 Å (6 O)", "Bader_charge_e": -1.28, "electron's_potential_energy_over_the_mean_at_O_eV": -0.11}, "trapped_electrons": {"of_the_highest_filled_level": "Sn with 4 O has 23% (and gains 0.81 e)"}}, "search": "12 relaxations at neighbouring places, 14 NEBs and 18 saddles", "ionising": "It can give electrons to the conduction band. In r²SCAN the lowest such way found has its top 0.06 eV over the start. That is only an upper bound, and has no rate, since the band lies well over its true edge at this k-point.", "hops": "None with a converged saddle and its electrons trapped all the way was found within about 3.5 eV, which doesn't show that there is none.", "notes": ["The search went on past any minimum in which its electrons stayed on the same two metals, or in the same lone pair of a Sn, Sb or Ge, and counted that as its own site."]}], "note_on_the_runs": "A run of rough relaxations has up to four, with the time of all and the steps of the longest.", "run_times": ["rough r²SCAN relaxations of a search, in our DFT code, 9 runs (144 atoms): 298 to 881 s each on 4 vCPUs (AMD EPYC, Intel Xeon).", "rough r²SCAN bands, with their saddles and descents, in our DFT code, 42 runs (144 atoms): 262 to 6,445 s each on 4 vCPUs (AMD EPYC, Intel Xeon).", "r²SCAN saddle search and single point, in our DFT code, 4 runs (144 atoms): 185 to 409 s each on 8 vCPUs (AMD EPYC, Intel Xeon).", "single points in HSE06, DD-PBE0, HISS, with the search for lower states, in our DFT code, 6 runs (144 atoms): 34 to 36 s each on one H100.", "HSE06 saddle search and single point, in our DFT code, 3 runs (144 atoms): 24 to 55 s each on one H100.", "r²SCAN relaxation and single point, in our DFT code, 3 runs (144 atoms): 166 to 188 s each on 8 vCPUs (AMD EPYC, Intel Xeon).", "HSE06 relaxation and single point, in our DFT code, 3 runs (144 atoms): 19 to 20 s each on one H100.", "the whole cell's rough r²SCAN force constants, by finite differences, in our DFT code, 4 runs (144 atoms): 123 to 129 s each on one H100."]}